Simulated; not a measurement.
{"series": "Thermal ALD on NiSi₂(111) from Ni(iPr-dad)2", "what_changes": "the co-reactant", "about": "These values are gathered from the members' own records, and the series may have further members that aren't given here. A pair of members is compared in the methods that have both. The methods disagree on it if two put it in opposite orders, each by more than any stated margin, and it's otherwise too close to tell if one is within that margin. Signs are counted likewise. A percentage is null where the mean size is within the margin. Agreement between methods doesn't show that they're right.", "quantities": [{"quantity": "the lowest temperature at which the film grows, limited or not, in K", "methods_and_checks": ["Our own mean-field simulations of thermal ALD on one face of the film, every 25 °C from 50 to 650 °C, with rate constants from plane-wave DFT: rev-vdW-DF2's structures and vibrations, and each functional's single points. Doses are 10 Pa of the precursor for 2 s and 100 Pa of each co-reactant for 10 s. optB88-vdW is close kin to rev-vdW-DF2, and RPBE has no dispersion, which can give a molecule a false barrier to landing. The model has only the film's own surface and buries free carbon only where a quantity says so, so it can miss the decomposition that ends a real window. It assumes that by-products never return, so that an uphill cycle can run, that a dose of Si or B limits itself, and that just one layer of a compound film can react in a cycle, and mixes freely. It also assumes that H and a co-reactant's own species don't crowd the precursor's, though in DFT's layers they do. Many windows rest on that, so a note gives rev-vdW-DF2's value with shared crowding where it differs. Each cycle has its own list of steps, whose choice can change a carbon-bearing precursor's growth hundreds of times, and decide whether there is any. A full layer can jam, since a step's products need their whole size in it, which can give a false lack of growth. Growth can be very sensitive to those sizes: making one residue 7% smaller cut one cycle's a hundredfold, and giving fragments that differ only in H their own sizes, in place of one, moved some onsets by over 200 K, in several functionals alike. Growth counts as the film's where it's near its composition, the precursor doesn't go on depositing with its residues, and no one foreign solid stays favoured, with over one atom a nm² of its foreign elements on the face, through all the doses (in unlimited growth, the precursor's) of the last cycle, or of most of the last ones where they swing. One usually is after some dose, so a real film may be impure. Growth doesn't count as self-limited where a longer dose of the precursor, or of a co-reactant with Al or Zn, was found to raise the deposit steeply, to several layers. All four functionals put every checked deposition from a halide, a carbonyl or RuO4 too far uphill, by about half of its enthalpy's mean size, so a lack of growth, or etching, may be false even where they agree. This model missed our pass mark against published processes (70% of each outcome right, and temperatures within 50 K, better than guessing their median and 75% in order). So did an earlier version, whose cases guided its changes. It ran at its own doses, on flat faces, and is fitted to no case, but wasn't built blind to any. Growth counted, self-limited or not, at any temperature that the paper tried, unless one foreign solid stayed favoured. The figures are rev-vdW-DF2's. Its new cases are too few for a pass. Of 6 processes that grew the metal, it grew it in 3, but all of those are just old cases with one more dose. In 6 that grew an oxide or a nitride, it grew no metal, but nothing else either. For 7 precursors, its temperatures of decomposition were a mean 219 K from the published ones (42% of the absolute temperature; +162 K with its sign), or 120 K (23%; +40 K) if their carbon can become graphite, against 85 K for guessing their median. Many of the published ones are only upper bounds, and one is disputed. On the old cases, which are no test of the changes, it grew the metal in 19 of the 24 that did (RPBE in 4, and rev-vdW-DF2 in 2 if every adsorbate crowds every other), and wrongly in 3 of the 11 that didn't. It was off by 78 K (16%; +58 K) in 18 lowest reported temperatures of growth, against 47 K for guessing, and by 267 K (50%; +255 K) in 8 of decomposition, or 126 K (24%; +37 K) with graphite, against 86 K. Temperatures outside 50 to 650 °C count as those ends, and without graphite 9 of the 15 precursors didn't decompose below 650 °C. Most of the processes that grew the metal burn the ligands of Ru, Rh or Ir, and none confirms the model's growth from a chloride, or of a silicide or an aluminide. The model also missed our pass mark on published processes for Co, Cu, Ni, Pt, W and four nitrides, with no silicide or aluminide among them. They were listed beforehand, but the model was then changed after runs on closely related cycles, and a few weren't calculated. In rev-vdW-DF2 it grew the metal in 13 of 15 that did (7 if every adsorbate crowds every other, and 4 in RPBE), though two of those were only a Cu precursor's own decomposition. The count stayed at 13 until more of nitrogen's steps were added, which made it 14, but that came after these results had been seen, so the gain is no test. It grew the metal in just 2 of 12 more that had been set aside as poorer tests. It grew a conducting nitride in 2 of 10 that did, and only from 450 °C. Of 28 that gave an oxide, another nitride or nothing, it wrongly grew the conductor in 11 (4 with that crowding), and nothing in 14. With O₂ or O₃ as the only co-reactant, all 12 processes of Co, Cu, Ni and W really gave oxides, but it gave the metal in 7. It was off by a mean 122 K (23% of the absolute temperature; +89 K with its sign) in 11 lowest reported temperatures of growth, most of all on the nitrides, against 79 K for guessing their median. In 11 temperatures of decomposition, many only bounds and none on Cu or Ni, it was off by 264 K (51%; +264 K), or 135 K (26%; +84 K) with graphite, against 66 K. Those figures count as 650 °C the 2 that didn't grow below that, and the 7 that didn't decompose (1 with graphite)."], "members": [{"member": "Si2Cl6 and then H2", "note": "None up to 923 K in rev-vdW-DF2, r²SCAN+rVV10, optB88-vdW and RPBE. Any metal from the precursor by itself grows at this compound face's rates, though it would soon cover the face, so such growth may be false. The precursor's carbon has no sink in the model's main runs, so any that stays shuts the face, and limits the growth by assumption. A lack of deposition by the precursor alone, or a window's upper end, is therefore no sign that it's stable. In the other limit, if its carbon can also become graphite with no barrier, which may be too easy, the precursor alone first goes on depositing at 400 °C in rev-vdW-DF2. Only bare C atoms and chains become graphite, so any other fragments can jam the face, and delay that by over 100 K."}, {"member": "Si2H6", "note": "None up to 923 K in r²SCAN+rVV10, optB88-vdW and RPBE. With shared crowding, none. The cycles already deposit from 623 K in rev-vdW-DF2 (solid C), 673 K in r²SCAN+rVV10 (solid C) and 623 K in optB88-vdW (solid C), and only the favouring of that solid keeps this from counting. How much of it would form wasn't calculated. Any metal from the precursor by itself grows at this compound face's rates, though it would soon cover the face, so such growth may be false. The precursor's carbon has no sink in the model's main runs, so any that stays shuts the face, and limits the growth by assumption. A lack of deposition by the precursor alone, or a window's upper end, is therefore no sign that it's stable. In the other limit, if its carbon can also become graphite with no barrier, which may be too easy, the precursor alone first goes on depositing at 400 °C in rev-vdW-DF2. Only bare C atoms and chains become graphite, so any other fragments can jam the face, and delay that by over 100 K.", "rev-vdW-DF2": 898.0}, {"member": "Si3H8", "note": "None up to 923 K in r²SCAN+rVV10, optB88-vdW and RPBE. With shared crowding, none. The cycles already deposit from 623 K in rev-vdW-DF2 (solid C), 673 K in r²SCAN+rVV10 (solid C) and 623 K in optB88-vdW (solid C), and only the favouring of that solid keeps this from counting. How much of it would form wasn't calculated. Any metal from the precursor by itself grows at this compound face's rates, though it would soon cover the face, so such growth may be false. The precursor's carbon has no sink in the model's main runs, so any that stays shuts the face, and limits the growth by assumption. A lack of deposition by the precursor alone, or a window's upper end, is therefore no sign that it's stable. In the other limit, if its carbon can also become graphite with no barrier, which may be too easy, the precursor alone first goes on depositing at 400 °C in rev-vdW-DF2. Only bare C atoms and chains become graphite, so any other fragments can jam the face, and delay that by over 100 K.", "rev-vdW-DF2": 898.0}, {"member": "SiCl4 and then H2", "note": "None up to 923 K in rev-vdW-DF2, r²SCAN+rVV10, optB88-vdW and RPBE. Any metal from the precursor by itself grows at this compound face's rates, though it would soon cover the face, so such growth may be false. The precursor's carbon has no sink in the model's main runs, so any that stays shuts the face, and limits the growth by assumption. A lack of deposition by the precursor alone, or a window's upper end, is therefore no sign that it's stable. In the other limit, if its carbon can also become graphite with no barrier, which may be too easy, the precursor alone first goes on depositing at 400 °C in rev-vdW-DF2. Only bare C atoms and chains become graphite, so any other fragments can jam the face, and delay that by over 100 K."}, {"member": "SiH2Cl2", "note": "None up to 923 K in r²SCAN+rVV10, optB88-vdW and RPBE. With shared crowding, none. The cycles already deposit from 598 K in rev-vdW-DF2 (solid C), 673 K in r²SCAN+rVV10 (solid C) and 648 K in optB88-vdW (solid C), and only the favouring of that solid keeps this from counting. How much of it would form wasn't calculated. Any metal from the precursor by itself grows at this compound face's rates, though it would soon cover the face, so such growth may be false. The precursor's carbon has no sink in the model's main runs, so any that stays shuts the face, and limits the growth by assumption. A lack of deposition by the precursor alone, or a window's upper end, is therefore no sign that it's stable. In the other limit, if its carbon can also become graphite with no barrier, which may be too easy, the precursor alone first goes on depositing at 400 °C in rev-vdW-DF2. Only bare C atoms and chains become graphite, so any other fragments can jam the face, and delay that by over 100 K. Near or below the simulated amounts of Cl*, DFT's layers rebuild the face or react, so their saturation is unsure, and a real face may go on reacting.", "rev-vdW-DF2": 898.0}, {"member": "SiH2I2", "note": "None up to 923 K in r²SCAN+rVV10, optB88-vdW and RPBE. With shared crowding, none. The cycles already deposit from 648 K in rev-vdW-DF2 (solid C), 698 K in r²SCAN+rVV10 (solid C) and 648 K in optB88-vdW (solid C), and only the favouring of that solid keeps this from counting. How much of it would form wasn't calculated. Any metal from the precursor by itself grows at this compound face's rates, though it would soon cover the face, so such growth may be false. The precursor's carbon has no sink in the model's main runs, so any that stays shuts the face, and limits the growth by assumption. A lack of deposition by the precursor alone, or a window's upper end, is therefore no sign that it's stable. In the other limit, if its carbon can also become graphite with no barrier, which may be too easy, the precursor alone first goes on depositing at 400 °C in rev-vdW-DF2. Only bare C atoms and chains become graphite, so any other fragments can jam the face, and delay that by over 100 K. ", "rev-vdW-DF2": 898.0}, {"member": "SiH3CH3", "note": "None up to 923 K in r²SCAN+rVV10, optB88-vdW and RPBE. With shared crowding, none. The cycles already deposit from 648 K in rev-vdW-DF2 (solid C), 698 K in r²SCAN+rVV10 (solid C) and 648 K in optB88-vdW (solid C), and only the favouring of that solid keeps this from counting. How much of it would form wasn't calculated. Any metal from the precursor by itself grows at this compound face's rates, though it would soon cover the face, so such growth may be false. The precursor's carbon has no sink in the model's main runs, so any that stays shuts the face, and limits the growth by assumption. A lack of deposition by the precursor alone, or a window's upper end, is therefore no sign that it's stable. In the other limit, if its carbon can also become graphite with no barrier, which may be too easy, the precursor alone first goes on depositing at 400 °C in rev-vdW-DF2. Only bare C atoms and chains become graphite, so any other fragments can jam the face, and delay that by over 100 K. Near or below the simulated amounts of CH3*, DFT's layers rebuild the face or react, so their saturation is unsure, and a real face may go on reacting.", "rev-vdW-DF2": 898.0}, {"member": "SiH3Cl", "note": "None up to 923 K in r²SCAN+rVV10, optB88-vdW and RPBE. With shared crowding, none. The cycles already deposit from 523 K in rev-vdW-DF2 (solid SiC), 673 K in r²SCAN+rVV10 (solid C) and 523 K in optB88-vdW (solid Si3N4), and only the favouring of that solid keeps this from counting. How much of it would form wasn't calculated. Any metal from the precursor by itself grows at this compound face's rates, though it would soon cover the face, so such growth may be false. The precursor's carbon has no sink in the model's main runs, so any that stays shuts the face, and limits the growth by assumption. A lack of deposition by the precursor alone, or a window's upper end, is therefore no sign that it's stable. In the other limit, if its carbon can also become graphite with no barrier, which may be too easy, the precursor alone first goes on depositing at 400 °C in rev-vdW-DF2. Only bare C atoms and chains become graphite, so any other fragments can jam the face, and delay that by over 100 K. ", "rev-vdW-DF2": 898.0}, {"member": "SiH3N(CH3)2", "note": "None up to 923 K in r²SCAN+rVV10, optB88-vdW and RPBE. With shared crowding, none. The cycles already deposit from 523 K in rev-vdW-DF2 (solid SiC), 673 K in r²SCAN+rVV10 (solid C) and 623 K in optB88-vdW (solid C), and only the favouring of that solid keeps this from counting. How much of it would form wasn't calculated. Any metal from the precursor by itself grows at this compound face's rates, though it would soon cover the face, so such growth may be false. The precursor's carbon has no sink in the model's main runs, so any that stays shuts the face, and limits the growth by assumption. A lack of deposition by the precursor alone, or a window's upper end, is therefore no sign that it's stable. In the other limit, if its carbon can also become graphite with no barrier, which may be too easy, the precursor alone first goes on depositing at 400 °C in rev-vdW-DF2. Only bare C atoms and chains become graphite, so any other fragments can jam the face, and delay that by over 100 K. ", "rev-vdW-DF2": 898.0}, {"member": "SiH4", "note": "None up to 923 K in r²SCAN+rVV10, optB88-vdW and RPBE. With shared crowding, none. The cycles already deposit from 648 K in rev-vdW-DF2 (solid C), 673 K in r²SCAN+rVV10 (solid C) and 623 K in optB88-vdW (solid C), and only the favouring of that solid keeps this from counting. How much of it would form wasn't calculated. Any metal from the precursor by itself grows at this compound face's rates, though it would soon cover the face, so such growth may be false. The precursor's carbon has no sink in the model's main runs, so any that stays shuts the face, and limits the growth by assumption. A lack of deposition by the precursor alone, or a window's upper end, is therefore no sign that it's stable. In the other limit, if its carbon can also become graphite with no barrier, which may be too easy, the precursor alone first goes on depositing at 400 °C in rev-vdW-DF2. Only bare C atoms and chains become graphite, so any other fragments can jam the face, and delay that by over 100 K.", "rev-vdW-DF2": 898.0}, {"member": "SiH4 and then H2", "note": "None up to 923 K in r²SCAN+rVV10, optB88-vdW and RPBE. With shared crowding, none. The cycles already deposit from 548 K in rev-vdW-DF2 (solid C), 673 K in r²SCAN+rVV10 (solid SiC) and 598 K in optB88-vdW (solid C), and only the favouring of that solid keeps this from counting. How much of it would form wasn't calculated. Any metal from the precursor by itself grows at this compound face's rates, though it would soon cover the face, so such growth may be false. The precursor's carbon has no sink in the model's main runs, so any that stays shuts the face, and limits the growth by assumption. A lack of deposition by the precursor alone, or a window's upper end, is therefore no sign that it's stable. In the other limit, if its carbon can also become graphite with no barrier, which may be too easy, the precursor alone first goes on depositing at 400 °C in rev-vdW-DF2. Only bare C atoms and chains become graphite, so any other fragments can jam the face, and delay that by over 100 K.", "rev-vdW-DF2": 898.0}, {"member": "SiHCl3 and then H2", "note": "None up to 923 K in rev-vdW-DF2, r²SCAN+rVV10, optB88-vdW and RPBE. The cycles already deposit from 673 K in r²SCAN+rVV10 (solid C), and only the favouring of that solid keeps this from counting. How much of it would form wasn't calculated. Any metal from the precursor by itself grows at this compound face's rates, though it would soon cover the face, so such growth may be false. The precursor's carbon has no sink in the model's main runs, so any that stays shuts the face, and limits the growth by assumption. A lack of deposition by the precursor alone, or a window's upper end, is therefore no sign that it's stable. In the other limit, if its carbon can also become graphite with no barrier, which may be too easy, the precursor alone first goes on depositing at 400 °C in rev-vdW-DF2. Only bare C atoms and chains become graphite, so any other fragments can jam the face, and delay that by over 100 K. Near or below the simulated amounts of Cl*, DFT's layers rebuild the face or react, so their saturation is unsure, and a real face may go on reacting."}]}, {"quantity": "the width of the film's window of self-limited growth up to 400 °C, in K (25 for each temperature in it)", "methods_and_checks": ["Our own mean-field simulations of thermal ALD on one face of the film, every 25 °C from 50 to 650 °C, with rate constants from plane-wave DFT: rev-vdW-DF2's structures and vibrations, and each functional's single points. Doses are 10 Pa of the precursor for 2 s and 100 Pa of each co-reactant for 10 s. optB88-vdW is close kin to rev-vdW-DF2, and RPBE has no dispersion, which can give a molecule a false barrier to landing. The model has only the film's own surface and buries free carbon only where a quantity says so, so it can miss the decomposition that ends a real window. It assumes that by-products never return, so that an uphill cycle can run, that a dose of Si or B limits itself, and that just one layer of a compound film can react in a cycle, and mixes freely. It also assumes that H and a co-reactant's own species don't crowd the precursor's, though in DFT's layers they do. Many windows rest on that, so a note gives rev-vdW-DF2's value with shared crowding where it differs. Each cycle has its own list of steps, whose choice can change a carbon-bearing precursor's growth hundreds of times, and decide whether there is any. A full layer can jam, since a step's products need their whole size in it, which can give a false lack of growth. Growth can be very sensitive to those sizes: making one residue 7% smaller cut one cycle's a hundredfold, and giving fragments that differ only in H their own sizes, in place of one, moved some onsets by over 200 K, in several functionals alike. Growth counts as the film's where it's near its composition, the precursor doesn't go on depositing with its residues, and no one foreign solid stays favoured, with over one atom a nm² of its foreign elements on the face, through all the doses (in unlimited growth, the precursor's) of the last cycle, or of most of the last ones where they swing. One usually is after some dose, so a real film may be impure. Growth doesn't count as self-limited where a longer dose of the precursor, or of a co-reactant with Al or Zn, was found to raise the deposit steeply, to several layers. All four functionals put every checked deposition from a halide, a carbonyl or RuO4 too far uphill, by about half of its enthalpy's mean size, so a lack of growth, or etching, may be false even where they agree. This model missed our pass mark against published processes (70% of each outcome right, and temperatures within 50 K, better than guessing their median and 75% in order). So did an earlier version, whose cases guided its changes. It ran at its own doses, on flat faces, and is fitted to no case, but wasn't built blind to any. Growth counted, self-limited or not, at any temperature that the paper tried, unless one foreign solid stayed favoured. The figures are rev-vdW-DF2's. Its new cases are too few for a pass. Of 6 processes that grew the metal, it grew it in 3, but all of those are just old cases with one more dose. In 6 that grew an oxide or a nitride, it grew no metal, but nothing else either. For 7 precursors, its temperatures of decomposition were a mean 219 K from the published ones (42% of the absolute temperature; +162 K with its sign), or 120 K (23%; +40 K) if their carbon can become graphite, against 85 K for guessing their median. Many of the published ones are only upper bounds, and one is disputed. On the old cases, which are no test of the changes, it grew the metal in 19 of the 24 that did (RPBE in 4, and rev-vdW-DF2 in 2 if every adsorbate crowds every other), and wrongly in 3 of the 11 that didn't. It was off by 78 K (16%; +58 K) in 18 lowest reported temperatures of growth, against 47 K for guessing, and by 267 K (50%; +255 K) in 8 of decomposition, or 126 K (24%; +37 K) with graphite, against 86 K. Temperatures outside 50 to 650 °C count as those ends, and without graphite 9 of the 15 precursors didn't decompose below 650 °C. Most of the processes that grew the metal burn the ligands of Ru, Rh or Ir, and none confirms the model's growth from a chloride, or of a silicide or an aluminide. The model also missed our pass mark on published processes for Co, Cu, Ni, Pt, W and four nitrides, with no silicide or aluminide among them. They were listed beforehand, but the model was then changed after runs on closely related cycles, and a few weren't calculated. In rev-vdW-DF2 it grew the metal in 13 of 15 that did (7 if every adsorbate crowds every other, and 4 in RPBE), though two of those were only a Cu precursor's own decomposition. The count stayed at 13 until more of nitrogen's steps were added, which made it 14, but that came after these results had been seen, so the gain is no test. It grew the metal in just 2 of 12 more that had been set aside as poorer tests. It grew a conducting nitride in 2 of 10 that did, and only from 450 °C. Of 28 that gave an oxide, another nitride or nothing, it wrongly grew the conductor in 11 (4 with that crowding), and nothing in 14. With O₂ or O₃ as the only co-reactant, all 12 processes of Co, Cu, Ni and W really gave oxides, but it gave the metal in 7. It was off by a mean 122 K (23% of the absolute temperature; +89 K with its sign) in 11 lowest reported temperatures of growth, most of all on the nitrides, against 79 K for guessing their median. In 11 temperatures of decomposition, many only bounds and none on Cu or Ni, it was off by 264 K (51%; +264 K), or 135 K (26%; +84 K) with graphite, against 66 K. Those figures count as 650 °C the 2 that didn't grow below that, and the 7 that didn't decompose (1 with graphite)."], "members": [{"member": "Si2Cl6 and then H2", "note": "Any metal from the precursor by itself grows at this compound face's rates, though it would soon cover the face, so such growth may be false. The precursor's carbon has no sink in the model's main runs, so any that stays shuts the face, and limits the growth by assumption. A lack of deposition by the precursor alone, or a window's upper end, is therefore no sign that it's stable. In the other limit, if its carbon can also become graphite with no barrier, which may be too easy, the precursor alone first goes on depositing at 400 °C in rev-vdW-DF2. Only bare C atoms and chains become graphite, so any other fragments can jam the face, and delay that by over 100 K.", "rev-vdW-DF2": 0.0, "r²SCAN+rVV10": 0.0, "optB88-vdW": 0.0, "RPBE": 0.0}, {"member": "Si2H6", "note": "Any metal from the precursor by itself grows at this compound face's rates, though it would soon cover the face, so such growth may be false. The precursor's carbon has no sink in the model's main runs, so any that stays shuts the face, and limits the growth by assumption. A lack of deposition by the precursor alone, or a window's upper end, is therefore no sign that it's stable. In the other limit, if its carbon can also become graphite with no barrier, which may be too easy, the precursor alone first goes on depositing at 400 °C in rev-vdW-DF2. Only bare C atoms and chains become graphite, so any other fragments can jam the face, and delay that by over 100 K.", "rev-vdW-DF2": 0.0, "r²SCAN+rVV10": 0.0, "optB88-vdW": 0.0, "RPBE": 0.0}, {"member": "Si3H8", "note": "Any metal from the precursor by itself grows at this compound face's rates, though it would soon cover the face, so such growth may be false. The precursor's carbon has no sink in the model's main runs, so any that stays shuts the face, and limits the growth by assumption. A lack of deposition by the precursor alone, or a window's upper end, is therefore no sign that it's stable. In the other limit, if its carbon can also become graphite with no barrier, which may be too easy, the precursor alone first goes on depositing at 400 °C in rev-vdW-DF2. Only bare C atoms and chains become graphite, so any other fragments can jam the face, and delay that by over 100 K.", "rev-vdW-DF2": 0.0, "r²SCAN+rVV10": 0.0, "optB88-vdW": 0.0, "RPBE": 0.0}, {"member": "SiCl4 and then H2", "note": "Any metal from the precursor by itself grows at this compound face's rates, though it would soon cover the face, so such growth may be false. The precursor's carbon has no sink in the model's main runs, so any that stays shuts the face, and limits the growth by assumption. A lack of deposition by the precursor alone, or a window's upper end, is therefore no sign that it's stable. In the other limit, if its carbon can also become graphite with no barrier, which may be too easy, the precursor alone first goes on depositing at 400 °C in rev-vdW-DF2. Only bare C atoms and chains become graphite, so any other fragments can jam the face, and delay that by over 100 K.", "rev-vdW-DF2": 0.0, "r²SCAN+rVV10": 0.0, "optB88-vdW": 0.0, "RPBE": 0.0}, {"member": "SiH2Cl2", "note": "Any metal from the precursor by itself grows at this compound face's rates, though it would soon cover the face, so such growth may be false. The precursor's carbon has no sink in the model's main runs, so any that stays shuts the face, and limits the growth by assumption. A lack of deposition by the precursor alone, or a window's upper end, is therefore no sign that it's stable. In the other limit, if its carbon can also become graphite with no barrier, which may be too easy, the precursor alone first goes on depositing at 400 °C in rev-vdW-DF2. Only bare C atoms and chains become graphite, so any other fragments can jam the face, and delay that by over 100 K. Near or below the simulated amounts of Cl*, DFT's layers rebuild the face or react, so their saturation is unsure, and a real face may go on reacting.", "rev-vdW-DF2": 0.0, "r²SCAN+rVV10": 0.0, "optB88-vdW": 0.0, "RPBE": 0.0}, {"member": "SiH2I2", "note": "Any metal from the precursor by itself grows at this compound face's rates, though it would soon cover the face, so such growth may be false. The precursor's carbon has no sink in the model's main runs, so any that stays shuts the face, and limits the growth by assumption. A lack of deposition by the precursor alone, or a window's upper end, is therefore no sign that it's stable. In the other limit, if its carbon can also become graphite with no barrier, which may be too easy, the precursor alone first goes on depositing at 400 °C in rev-vdW-DF2. Only bare C atoms and chains become graphite, so any other fragments can jam the face, and delay that by over 100 K. ", "rev-vdW-DF2": 0.0, "r²SCAN+rVV10": 0.0, "optB88-vdW": 0.0, "RPBE": 0.0}, {"member": "SiH3CH3", "note": "Any metal from the precursor by itself grows at this compound face's rates, though it would soon cover the face, so such growth may be false. The precursor's carbon has no sink in the model's main runs, so any that stays shuts the face, and limits the growth by assumption. A lack of deposition by the precursor alone, or a window's upper end, is therefore no sign that it's stable. In the other limit, if its carbon can also become graphite with no barrier, which may be too easy, the precursor alone first goes on depositing at 400 °C in rev-vdW-DF2. Only bare C atoms and chains become graphite, so any other fragments can jam the face, and delay that by over 100 K. Near or below the simulated amounts of CH3*, DFT's layers rebuild the face or react, so their saturation is unsure, and a real face may go on reacting.", "rev-vdW-DF2": 0.0, "r²SCAN+rVV10": 0.0, "optB88-vdW": 0.0, "RPBE": 0.0}, {"member": "SiH3Cl", "note": "Any metal from the precursor by itself grows at this compound face's rates, though it would soon cover the face, so such growth may be false. The precursor's carbon has no sink in the model's main runs, so any that stays shuts the face, and limits the growth by assumption. A lack of deposition by the precursor alone, or a window's upper end, is therefore no sign that it's stable. In the other limit, if its carbon can also become graphite with no barrier, which may be too easy, the precursor alone first goes on depositing at 400 °C in rev-vdW-DF2. Only bare C atoms and chains become graphite, so any other fragments can jam the face, and delay that by over 100 K. ", "rev-vdW-DF2": 0.0, "r²SCAN+rVV10": 0.0, "optB88-vdW": 0.0, "RPBE": 0.0}, {"member": "SiH3N(CH3)2", "note": "Any metal from the precursor by itself grows at this compound face's rates, though it would soon cover the face, so such growth may be false. The precursor's carbon has no sink in the model's main runs, so any that stays shuts the face, and limits the growth by assumption. A lack of deposition by the precursor alone, or a window's upper end, is therefore no sign that it's stable. In the other limit, if its carbon can also become graphite with no barrier, which may be too easy, the precursor alone first goes on depositing at 400 °C in rev-vdW-DF2. Only bare C atoms and chains become graphite, so any other fragments can jam the face, and delay that by over 100 K. ", "rev-vdW-DF2": 0.0, "r²SCAN+rVV10": 0.0, "optB88-vdW": 0.0, "RPBE": 0.0}, {"member": "SiH4", "note": "Any metal from the precursor by itself grows at this compound face's rates, though it would soon cover the face, so such growth may be false. The precursor's carbon has no sink in the model's main runs, so any that stays shuts the face, and limits the growth by assumption. A lack of deposition by the precursor alone, or a window's upper end, is therefore no sign that it's stable. In the other limit, if its carbon can also become graphite with no barrier, which may be too easy, the precursor alone first goes on depositing at 400 °C in rev-vdW-DF2. Only bare C atoms and chains become graphite, so any other fragments can jam the face, and delay that by over 100 K.", "rev-vdW-DF2": 0.0, "r²SCAN+rVV10": 0.0, "optB88-vdW": 0.0, "RPBE": 0.0}, {"member": "SiH4 and then H2", "note": "Any metal from the precursor by itself grows at this compound face's rates, though it would soon cover the face, so such growth may be false. The precursor's carbon has no sink in the model's main runs, so any that stays shuts the face, and limits the growth by assumption. A lack of deposition by the precursor alone, or a window's upper end, is therefore no sign that it's stable. In the other limit, if its carbon can also become graphite with no barrier, which may be too easy, the precursor alone first goes on depositing at 400 °C in rev-vdW-DF2. Only bare C atoms and chains become graphite, so any other fragments can jam the face, and delay that by over 100 K.", "rev-vdW-DF2": 0.0, "r²SCAN+rVV10": 0.0, "optB88-vdW": 0.0, "RPBE": 0.0}, {"member": "SiHCl3 and then H2", "note": "Any metal from the precursor by itself grows at this compound face's rates, though it would soon cover the face, so such growth may be false. The precursor's carbon has no sink in the model's main runs, so any that stays shuts the face, and limits the growth by assumption. A lack of deposition by the precursor alone, or a window's upper end, is therefore no sign that it's stable. In the other limit, if its carbon can also become graphite with no barrier, which may be too easy, the precursor alone first goes on depositing at 400 °C in rev-vdW-DF2. Only bare C atoms and chains become graphite, so any other fragments can jam the face, and delay that by over 100 K. Near or below the simulated amounts of Cl*, DFT's layers rebuild the face or react, so their saturation is unsure, and a real face may go on reacting.", "rev-vdW-DF2": 0.0, "r²SCAN+rVV10": 0.0, "optB88-vdW": 0.0, "RPBE": 0.0}], "agreement": {"margin": 25.0, "all methods but RPBE": {"on_each_member's_sign": {"agree": 0, "disagree": 0, "too_close_to_tell": 12}, "on_each_pair's_order": {"agree": 0, "disagree": 0, "too_close_to_tell": 66}}, "all methods": {"on_each_member's_sign": {"agree": 0, "disagree": 0, "too_close_to_tell": 12}, "on_each_pair's_order": {"agree": 0, "disagree": 0, "too_close_to_tell": 66}}, "r²SCAN+rVV10 against rev-vdW-DF2": {"on_each_member's_sign": {"agree": 0, "disagree": 0, "too_close_to_tell": 12}, "on_each_pair's_order": {"agree": 0, "disagree": 0, "too_close_to_tell": 66}, "mean_difference": 0.0, "mean_absolute_difference_as_percent_of_the_mean_size": null, "mean_absolute_difference_in_changes_between_members_as_percent_of_their_mean_size": null}, "optB88-vdW against rev-vdW-DF2": {"on_each_member's_sign": {"agree": 0, "disagree": 0, "too_close_to_tell": 12}, "on_each_pair's_order": {"agree": 0, "disagree": 0, "too_close_to_tell": 66}, "mean_difference": 0.0, "mean_absolute_difference_as_percent_of_the_mean_size": null, "mean_absolute_difference_in_changes_between_members_as_percent_of_their_mean_size": null}, "RPBE against rev-vdW-DF2": {"on_each_member's_sign": {"agree": 0, "disagree": 0, "too_close_to_tell": 12}, "on_each_pair's_order": {"agree": 0, "disagree": 0, "too_close_to_tell": 66}, "mean_difference": 0.0, "mean_absolute_difference_as_percent_of_the_mean_size": null, "mean_absolute_difference_in_changes_between_members_as_percent_of_their_mean_size": null}}}]}